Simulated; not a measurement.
{"material": "P6/mmm ZrB₂(10-11) on F-43m ScPtSb(110)", "family": "metals on semiconductors and insulators", "design": {"substrate": "ScPtSb", "film": "ZrB2", "fit": 1}, "method": "One abrupt interface between two stoichiometric slabs in vacuum, at 0 K, with the film strained to the substrate. Indices are on the axes of each space group's standard setting. Each crystal was relaxed beforehand in r²SCAN+rVV10 in VASP. The learned potential PET-MAD ranked its faces and endings, and with D3 chose the arrangement, and but for magnetic metals and some other magnets set the film's thinning and inner displacements and each slab's far face, which DFT holds as they are. r²SCAN+rVV10 in our DFT code (PAW, 480 eV, dipole correction) relaxed up to 6 Å on each side of the interface, and the same atoms of each slab alone, for up to three pairs of endings. The values are those of the pair with the highest work of separation less the cost of its two cuts, which is the potential's less what the bare slabs gain in DFT. Band edges are those of the unstrained bulk crystals in HSE06, plus any spin–orbit shift from r²SCAN in VASP, lined up by the atoms' potentials in each slab's middle, and followed to the interface along any field there.", "check_against_measurements": {"summary": "The barriers were compared with published measurements on 249 pairs, whatever face was measured and with a pair's two barriers related by its measured gap, and were 0.45 eV off for electrons and 0.53 for holes (root mean square), with the largest misses on wide gaps. Their differences between two substrates under one metal beat predicting none, though for electrons only narrowly without the gaps of over 5 eV, but those between two metals on one substrate didn't: they were 0.44 eV off against 0.38, though 70% of those measured at 0.2 eV or more had the right sign. The works were compared with those of 62 pairs, mostly from liquid drops on ceramics or glass and then raised by 28% (the median by which the solid metals' calculated surface energies exceed their liquids' measured surface tensions), and were 0.76 J/m² too high on average, most of all on nitrides, SiC and diamond, and their differences were worse than predicting none (1.04 against 0.54 J/m²). The dipole is unchecked. Where two metals' barriers were calculated to differ by 0.65 eV or more, the measured difference was typically a third of that, so a ranking of metals is the calculation's, and may not hold in real contacts. The 25 electron barriers that were calculated at 0.6 eV or less, with 1.5 eV or more for holes, were 0.5 eV too low on average. About a fifth of the library was added after this comparison: most of its magnets, ordered alloys and semimetals, every crystal of over 24 atoms, and those with Pr, Nd or a noble gas. Eleven electron barriers with those metals, seven of them Cr's, were then 0.77 eV off, or 0.43 without Cr on BN, which was 2.2 eV too low. Three more were stopped unfinished.", "properties": {"electron barrier": {"bar": "missed, with an error in a change of substrate of 0.63 eV, against a bar of 0.40 and 1.31 for predicting no change", "least_change_taken_as_resolved": "0.65 eV"}, "hole barrier": {"bar": "missed, with an error in a change of substrate of 0.80 eV, against a bar of 0.40 and 1.71 for predicting no change", "least_change_taken_as_resolved": "0.8 eV"}}, "failed": {"a barrier's change between two metals on one substrate": "an error of 0.44 eV, against a bar of 0.40 and 0.38 for predicting no change", "work of separation": "an error in a change of 1.04 J/m², against a bar of 0.45 and 0.54 for predicting no change"}}, "known_limit": "Against measurements of liquid metals on crystals with a gap, this method's works of separation did worse than predicting no change. They are those of ideal, clean faces, and can be many times the measured ones, above all on diamond, SiC and nitrides. Our DFT code often warns that a k-mesh, which is shifted off Γ, lacks the crystal's symmetry. For 107 bulk crystals with that warning, the HSE06 gaps were within 0.1 eV of VASP's. Its effect on the slabs is untested.", "warnings": ["Nothing tests how far the two crystals would react in time, or whether this interface could be grown. Other faces, endings or oxygen contents can give very different values."], "caution": "Some of these results are doubtful; see the notes after them.", "substrate": {"formula": "ScPtSb", "space_group": "F-43m", "lattice_lengths_A": [6.338, 6.338, 6.338], "face": "(110)", "cells_in_the_ending": 1, "outer_planes_before_relaxing": "ScPtSb, ScPtSb at 2.2 Å", "on_the_relaxed_bare_face": "each element's outermost atom lies at a depth of 0.0 Å for Sb, 0.3 Å for Sc and 0.4 Å for Pt", "hse06_gap_eV": 0.78, "r2scan_rvv10_gap_without_spin_orbit_coupling_eV": 0.75, "spin_orbit_coupling_included": true, "bare_ionisation_energy_eV": 4.01, "bare_electron_affinity_eV": 3.23}, "film": {"formula": "ZrB2", "space_group": "P6/mmm", "lattice_lengths_A": [3.165, 3.165, 3.547], "face": "(10-11)", "cells_in_the_ending": 1, "outer_planes_before_relaxing": "B, Zr at 0.4 Å, B at 0.7 Å, B at 2.2 Å", "on_the_relaxed_bare_face": "each element's outermost atom lies at a depth of 0.0 Å for B and 0.2 Å for Zr", "note": "The lattice lengths are the unstrained crystal's, and the bare levels the strained film's.", "bare_work_function_eV": 4.13}, "fit": "4 cells of ZrB₂(10-11) on 2 of ScPtSb(110), with [1-210] along [001], in 56.8 Å² and 132 atoms; the film is strained by +0.1% and +0.0% in the plane and +0.1% along its normal", "values": {"electron_barrier_eV": 0.91, "hole_barrier_eV": -0.13, "work_of_separation_J_per_m2": 2.46, "shortest_distance_across_A": 2.36, "interface_dipole_eV": -0.01}, "standard_errors": {"electron_barrier_eV": 0.2, "hole_barrier_eV": 0.2, "interface_dipole_eV": 0.2}, "definitions": {"electron_barrier_eV": "The substrate's conduction edge less the Fermi level.", "hole_barrier_eV": "The Fermi level less the substrate's valence edge.", "work_of_separation_J_per_m2": "The energy to part the interface into two relaxed slabs, with the film still strained.", "shortest_distance_across_A": "The shortest distance between an atom of the substrate and one of the film.", "interface_dipole_eV": "How far joining raises the film's levels against the substrate's, from where a common vacuum level puts them.", "standard_errors": "Rough allowances for tied endings, a field in a slab, charge in r²SCAN's bands or a semimetal's gap on the k-mesh. They aren't statistical, and leave out the method's own error."}, "search": ["the learned potential PET-MAD, with D3's dispersion, relaxed 32 placings, and has a work of separation of 2.76 J/m² for this one", "ScPtSb ends, before relaxing and in one cell of its face, in ScPtSb, ScPtSb at 2.2 Å", "ZrB₂ ends, before relaxing and in one cell of its face, in B, Zr at 0.4 Å, B at 0.7 Å, B at 2.2 Å"], "other_endings": [], "bonding": "shortest distance across 2.36 Å (B–Pt, the film's atom first); contacts within 1.17 times their covalent radii and 0.7 Å of both atoms' shortest: B–Pt 3.5 per nm² at 2.36 Å, B–Sb 1.8 per nm² at 2.45 Å, B–Sc 8.8 per nm² at 2.45–2.96 Å, Zr–Pt 3.5 per nm² at 2.73–2.82 Å, Zr–Sb 3.5 per nm² at 2.98–3.14 Å, Zr–Sc 3.5 per nm² at 3.02–3.08 Å", "structure": {"cell_A": [[0.0, 6.338, 0.0], [-8.964, 0.0, 0.0], [0.0, 0.0, 48.0]], "symbols": "Sc Pt Sb Sc Pt Sb Sc Pt Sb Sc Pt Sb Sc Pt Sb Sc Pt Sb Sc Pt Sb Sc Pt Sb Sc Pt Sb Sc Pt Sb Sc Pt Sb Sc Pt Sb Sc Pt Sb Sc Pt Sb Sc Pt Sb Sc Pt Sb Sc Pt Sb Sc Pt Sb Sc Pt Sb Sc Pt Sb B Zr B B Zr B B Zr B B Zr B B Zr B B Zr B B Zr B B Zr B B Zr B B Zr B B Zr B B Zr B B Zr B B Zr B B Zr B B Zr B B Zr B B Zr B B Zr B B Zr B B Zr B B Zr B B Zr B B Zr B", "substrate_atoms": 60, "positions_from_the_learned_potential_A": [[-2.24, 3.08, 7.38], [-4.48, 1.5, 7.47], [-2.24, 6.24, 7.1], [-4.48, 6.32, 9.52], [-2.24, 4.74, 9.53], [-4.48, 3.18, 9.53], [-2.24, 3.17, 11.77], [-4.48, 1.58, 11.77], [-2.24, 0.0, 11.77], [-4.48, 0.0, 14.01], [-2.24, 4.75, 14.01], [-4.48, 3.17, 14.01], [-2.24, 3.17, 16.25], [-4.48, 1.58, 16.25], [-2.24, 0.0, 16.25], [-4.48, 0.0, 18.49], [-2.24, 4.75, 18.49], [-4.48, 3.17, 18.49], [-2.24, 3.17, 20.73], [-4.48, 1.58, 20.73], [-2.24, 0.0, 20.73], [-4.49, 6.33, 22.97], [-2.25, 4.76, 22.95], [-4.48, 3.16, 22.97], [-2.23, 3.23, 25.16], [-4.51, 1.51, 25.18], [-2.24, 0.04, 25.19], [-4.69, 6.2, 27.55], [-2.14, 5.14, 27.55], [-4.24, 3.07, 27.4], [-6.72, 3.08, 7.38], [-8.96, 1.5, 7.47], [-6.72, 6.24, 7.1], [-8.96, 6.32, 9.52], [-6.73, 4.74, 9.53], [-8.96, 3.18, 9.53], [-6.72, 3.17, 11.77], [0.0, 1.58, 11.77], [-6.72, 0.0, 11.77], [0.0, 0.0, 14.01], [-6.72, 4.75, 14.01], [0.0, 3.17, 14.01], [-6.72, 3.17, 16.25], [0.0, 1.58, 16.25], [-6.72, 0.0, 16.25], [0.0, 0.0, 18.49], [-6.72, 4.75, 18.49], [0.0, 3.17, 18.49], [-6.72, 3.17, 20.73], [0.0, 1.58, 20.73], [-6.72, 0.0, 20.73], [-8.96, 6.34, 22.96], [-6.72, 4.75, 22.98], [-8.96, 3.18, 22.94], [-6.7, 3.09, 25.17], [-8.96, 1.61, 25.15], [-6.75, 6.24, 25.3], [-8.94, 0.3, 27.54], [-6.66, 4.38, 27.54], [-0.13, 3.28, 27.33], [-0.88, 2.44, 40.9], [-7.94, 0.86, 40.65], [-1.49, 0.86, 40.42], [-2.64, 0.86, 38.87], [-0.68, 2.44, 38.48], [-7.69, 0.86, 38.17], [-8.8, 0.86, 36.7], [-2.36, 0.86, 36.34], [-0.39, 2.44, 35.99], [-1.51, 2.44, 34.54], [-8.51, 0.86, 34.18], [-2.06, 0.86, 33.81], [-7.66, 2.44, 32.36], [-1.21, 2.43, 32.02], [-8.22, 0.86, 31.65], [-0.37, 0.83, 30.11], [-7.39, 2.45, 29.8], [-0.9, 2.42, 29.52], [-5.36, 4.03, 40.9], [-3.46, 2.44, 40.65], [-5.97, 2.44, 40.42], [-7.12, 2.44, 38.87], [-5.16, 4.03, 38.48], [-3.2, 2.44, 38.17], [-4.32, 2.44, 36.7], [-6.85, 2.44, 36.34], [-4.87, 4.03, 35.99], [-5.99, 4.03, 34.54], [-4.02, 2.45, 34.18], [-6.55, 2.44, 33.82], [-3.18, 4.03, 32.38], [-5.7, 4.03, 32.03], [-3.75, 2.45, 31.65], [-4.91, 2.45, 30.24], [-2.94, 4.02, 29.9], [-5.45, 4.09, 29.53], [-0.88, 5.61, 40.9], [-7.94, 4.03, 40.65], [-1.49, 4.03, 40.42], [-2.64, 4.03, 38.87], [-0.68, 5.61, 38.48], [-7.69, 4.03, 38.17], [-8.8, 4.03, 36.7], [-2.36, 4.03, 36.34], [-0.39, 5.61, 35.99], [-1.51, 5.61, 34.54], [-8.51, 4.03, 34.18], [-2.06, 4.03, 33.82], [-7.66, 5.61, 32.38], [-1.22, 5.61, 32.02], [-8.22, 4.02, 31.66], [-0.39, 4.02, 30.25], [-7.39, 5.63, 29.94], [-0.96, 5.55, 29.53], [-5.36, 0.86, 40.9], [-3.46, 5.61, 40.65], [-5.97, 5.61, 40.42], [-7.12, 5.61, 38.87], [-5.16, 0.86, 38.48], [-3.2, 5.61, 38.17], [-4.32, 5.61, 36.7], [-6.85, 5.61, 36.34], [-4.87, 0.86, 35.99], [-5.99, 0.86, 34.54], [-4.02, 5.61, 34.18], [-6.55, 5.61, 33.83], [-3.18, 0.86, 32.36], [-5.69, 0.87, 32.05], [-3.73, 5.62, 31.65], [-4.86, 5.64, 30.19], [-2.93, 0.89, 29.83], [-5.44, 0.88, 29.64]], "relaxed_positions_A": [[-2.24, 3.08, 7.38], [-4.48, 1.5, 7.47], [-2.24, 6.24, 7.1], [-4.48, 6.32, 9.52], [-2.24, 4.74, 9.53], [-4.48, 3.18, 9.53], [-2.24, 3.17, 11.77], [-4.48, 1.58, 11.77], [-2.24, 0.0, 11.77], [-4.48, 0.0, 14.01], [-2.24, 4.75, 14.01], [-4.48, 3.17, 14.01], [-2.24, 3.17, 16.25], [-4.48, 1.58, 16.25], [-2.24, 0.0, 16.25], [-4.48, 0.0, 18.49], [-2.24, 4.75, 18.49], [-4.48, 3.17, 18.49], [-2.24, 3.17, 20.73], [-4.48, 1.58, 20.73], [-2.24, 0.0, 20.73], [-4.5, 6.32, 22.97], [-2.25, 4.75, 22.95], [-4.49, 3.16, 22.97], [-2.25, 3.24, 25.18], [-4.54, 1.51, 25.15], [-2.26, 0.05, 25.18], [-4.7, 6.2, 27.57], [-2.11, 5.19, 27.55], [-4.23, 3.07, 27.39], [-6.72, 3.08, 7.38], [-8.96, 1.5, 7.47], [-6.72, 6.24, 7.1], [-8.96, 6.32, 9.52], [-6.73, 4.74, 9.53], [-8.96, 3.18, 9.53], [-6.72, 3.17, 11.77], [0.0, 1.58, 11.77], [-6.72, 0.0, 11.77], [0.0, 0.0, 14.01], [-6.72, 4.75, 14.01], [0.0, 3.17, 14.01], [-6.72, 3.17, 16.25], [0.0, 1.58, 16.25], [-6.72, 0.0, 16.25], [0.0, 0.0, 18.49], [-6.72, 4.75, 18.49], [0.0, 3.17, 18.49], [-6.72, 3.17, 20.73], [0.0, 1.58, 20.73], [-6.72, 0.0, 20.73], [-8.97, 6.33, 22.97], [-6.73, 4.74, 22.98], [-8.97, 3.17, 22.95], [-6.72, 3.07, 25.2], [-8.98, 1.61, 25.16], [-6.76, 6.22, 25.29], [-8.9, 0.29, 27.56], [-6.68, 4.4, 27.55], [-0.16, 3.29, 27.36], [-0.85, 2.47, 40.93], [-7.91, 0.88, 40.68], [-1.46, 0.88, 40.46], [-2.61, 0.88, 38.9], [-0.65, 2.47, 38.51], [-7.66, 0.88, 38.2], [-8.77, 0.88, 36.73], [-2.33, 0.88, 36.38], [-0.36, 2.47, 36.02], [-1.48, 2.47, 34.57], [-8.48, 0.88, 34.21], [-2.04, 0.88, 33.85], [-7.64, 2.47, 32.39], [-1.19, 2.46, 32.04], [-8.21, 0.88, 31.68], [-0.34, 0.86, 30.13], [-7.36, 2.48, 29.83], [-0.88, 2.44, 29.54], [-5.33, 4.05, 40.93], [-3.43, 2.47, 40.68], [-5.94, 2.47, 40.46], [-7.09, 2.47, 38.9], [-5.13, 4.05, 38.51], [-3.17, 2.47, 38.2], [-4.29, 2.47, 36.73], [-6.81, 2.47, 36.38], [-4.84, 4.05, 36.02], [-5.96, 4.05, 34.57], [-4.0, 2.47, 34.21], [-6.52, 2.47, 33.86], [-3.16, 4.05, 32.39], [-5.69, 4.06, 32.05], [-3.73, 2.47, 31.67], [-4.9, 2.47, 30.28], [-2.92, 4.03, 29.89], [-5.43, 4.12, 29.54], [-0.85, 5.63, 40.93], [-7.91, 4.05, 40.68], [-1.46, 4.05, 40.46], [-2.61, 4.05, 38.9], [-0.65, 5.63, 38.51], [-7.66, 4.05, 38.2], [-8.77, 4.05, 36.73], [-2.33, 4.05, 36.38], [-0.36, 5.64, 36.02], [-1.48, 5.64, 34.57], [-8.48, 4.05, 34.22], [-2.04, 4.05, 33.85], [-7.64, 5.64, 32.41], [-1.2, 5.64, 32.04], [-8.21, 4.04, 31.69], [-0.37, 4.04, 30.27], [-7.37, 5.66, 29.98], [-0.95, 5.57, 29.57], [-5.33, 0.88, 40.93], [-3.43, 5.64, 40.68], [-5.94, 5.64, 40.46], [-7.09, 5.64, 38.9], [-5.13, 0.88, 38.51], [-3.17, 5.64, 38.2], [-4.29, 5.64, 36.73], [-6.81, 5.64, 36.38], [-4.84, 0.88, 36.02], [-5.96, 0.88, 34.57], [-3.99, 5.63, 34.21], [-6.53, 5.63, 33.87], [-3.15, 0.89, 32.37], [-5.68, 0.89, 32.08], [-3.72, 5.64, 31.66], [-4.85, 5.66, 30.2], [-2.89, 0.9, 29.84], [-5.42, 0.91, 29.66]], "largest_force_eV_per_A": 0.013}, "notes_on_the_results": {"warnings": ["Alone, the slab of ScPtSb has states deep in its gap, as a face that isn't fully reconstructed does. Its bare levels, the dipole and the work may therefore be far from a real surface's, and so may the line-up where the crystals hardly bond.", "The Fermi level has reached r²SCAN's own valence band, whose carriers hold it back, so the barriers are less sure. The edges are read just behind the relaxed atoms.", "A negative barrier's size isn't reliable, since the edges were corrected after the charge had settled, and the k-mesh misses the band's extremum. It means that there is little or no barrier, and that the other is about the gap."]}, "run_times": ["structure search with the learned potential PET-MAD and D3 (132 atoms): 154 s on 16 vCPUs (AMD EPYC).", "r²SCAN+rVV10 potentials and edges of a bulk crystal in our DFT code (3 atoms): 5 s on 16 vCPUs (AMD EPYC).", "HSE06 band edges of a bulk crystal in our DFT code (3 atoms): 10 s on 16 vCPUs (AMD EPYC).", "r²SCAN+rVV10 relaxation of a slab in our DFT code, 3 runs (60 to 132 atoms): 52 to 321 s each on 16 vCPUs (AMD EPYC, Intel Xeon).", "r²SCAN+rVV10 single point of a slab in our DFT code, 3 runs (60 to 132 atoms): 41 to 360 s each on 16 vCPUs (AMD EPYC)."]}